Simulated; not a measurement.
{"formula": "CaTe2F10", "space_group": "C2/c", "property": "effective masses", "method": {"name": "r²SCAN+rVV10 without spin–orbit coupling or phonons, as the bare bands' conductivity masses, averaged over each edge's carriers at 300 K", "program": "The DFT code and BoltzTraP2 26.3.1", "known_error": "We have no test on bands as narrow as its holes', whose masses depend strongly on the functional, and whose real carriers often hop as small polarons, while in our tests the electrons' masses of 12 semiconductors were 8% off HSE06's."}, "notes": ["The layers lie in the bc plane.", "A carrier's mass is the harmonic mean over directions.", "The distance to the next band is the least at one k-point, among the states within 0.1 eV of the edge.", "Spin–orbit coupling on its heavy atoms can change the masses markedly.", "Coordinates of k are in the reciprocal axes of the conventional cell.", "The remaining notes are on the crystal's structure and ground state.", "The gap of a halide in r²SCAN+rVV10 is typically 25 to 35% too narrow, by our tests."], "structure": {"cell": {"a": 17.512, "b": 4.27, "c": 10.121, "beta": 111.01}, "sites": [["Ca", "4e", 0, 0.1287, 0.25], ["Te", "8f", 0.1538, 0.5014, 0.0489], ["F", "8f", 0.0612, 0.2271, 0.511], ["F", "8f", 0.0658, 0.3386, 0.8613], ["F", "8f", 0.0939, 0.3027, 0.1592], ["F", "8f", 0.1733, 0.167, 0.429], ["F", "8f", 0.1978, 0.218, 0.706]], "relaxed_in": "r²SCAN+rVV10", "starting_structure": "a guess, made by putting other elements into another crystal's structure, and relaxing or resizing it with learned potentials"}, "values": {"electron_mass_mₑ": 1.6, "electron_masses_by_direction_mₑ": {"at 18° from the normal to the bc plane": 1.1, "along b": 1.5, "at 18° from c": 3.4}, "electron_mass_within_layers_mₑ": 2.0, "electron_density_of_states_mass_mₑ": 2.9, "effective_density_of_conduction_states_at_300_K_per_cm3": 1.3e+20, "conduction_bottom_at": "near k = (0.33, 0, −0.23)", "distance_to_the_next_conduction_band_eV": 0.07, "hole_mass_mₑ": 5.3, "hole_masses_by_direction_mₑ": {"at 26° from [101]": 3.6, "along b": 5.3, "at 5° from [10−1]": 9.6}, "hole_mass_within_layers_mₑ": 5.5, "hole_density_of_states_mass_mₑ": 6.1, "effective_density_of_valence_states_at_300_K_per_cm3": 3.7e+20, "valence_top_at": "near k = (0, 0.4, 0)", "distance_to_the_next_valence_band_eV": 0.0}, "ground_state": {"method": "r²SCAN+rVV10", "program": "dft", "energy_above_hull_meV_per_atom": 9, "magnetic_order": "none"}, "run_times": {"this_property": ["r²SCAN+rVV10 single point with band energies, 7 runs (26 atoms, 36 k-points): from 7 s (bands at 2 k-points) to 36 s (bands at 320 k-points) on 16 vCPUs (AMD EPYC), summing to 2.4 min.", "BoltzTraP2, band interpolation and Boltzmann transport (26 atoms, 8 bands, 575 irreducible k-points): 22 s on 4 vCPUs (Intel Xeon).", "Together these used 40 vCPU-minutes."]}}